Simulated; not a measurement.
{"series": "Slip in MAX-phase V2AlC", "what_changes": "the fault or slip", "about": "These values are gathered from the members' own records, and the series may have further members that aren't given here. A pair of members is compared in the methods that have both. The methods disagree on it if two put it in opposite orders, each by more than any stated margin, and it's otherwise too close to tell if one is within that margin. Signs are counted likewise. A percentage is null where the mean size is within the margin. Agreement between methods doesn't show that they're right.", "quantities": [{"quantity": "the highest energy on the straight path, in mJ/m²", "methods_and_checks": ["r²SCAN relaxed a member in the DFT code, with plane waves and PAW, and any other functional is a single point on that structure, scaled to its own volume but for HSE06 and TASK. The energy of slip hasn't been checked against measurements."], "members": [{"member": "slip by 1/3[1 1 -2 0] on (0 0 0 1)", "note": "r²SCAN gave atoms moments of up to 0.25 μB, though the host isn't a magnet. It tends to overstate metals' magnetism.", "r2SCAN": 1783.0, "PBEsol": 1740.0, "RPBE": 1567.0, "LDA": 1813.0}, {"member": "slip by 1/3[2 -1 -1 0] on (0 1 -1 0)", "r2SCAN": 3098.0, "PBEsol": 3100.0, "RPBE": 2834.0, "LDA": 3167.0}], "agreement": {"margin": 5.0, "all methods": {"on_each_member's_sign": {"agree": 2, "disagree": 0}, "on_each_pair's_order": {"agree": 1, "disagree": 0}}, "PBEsol against r2SCAN": {"on_each_member's_sign": {"agree": 2, "disagree": 0}, "on_each_pair's_order": {"agree": 1, "disagree": 0}, "mean_difference": -20.5, "mean_absolute_difference_as_percent_of_the_mean_size": 0.9, "mean_absolute_difference_in_changes_between_members_as_percent_of_their_mean_size": 3.4}, "RPBE against r2SCAN": {"on_each_member's_sign": {"agree": 2, "disagree": 0}, "on_each_pair's_order": {"agree": 1, "disagree": 0}, "mean_difference": -240.0, "mean_absolute_difference_as_percent_of_the_mean_size": 9.8, "mean_absolute_difference_in_changes_between_members_as_percent_of_their_mean_size": 3.7}, "LDA against r2SCAN": {"on_each_member's_sign": {"agree": 2, "disagree": 0}, "on_each_pair's_order": {"agree": 1, "disagree": 0}, "mean_difference": 49.5, "mean_absolute_difference_as_percent_of_the_mean_size": 2.0, "mean_absolute_difference_in_changes_between_members_as_percent_of_their_mean_size": 3.0}}}, {"quantity": "the highest energy on the path that relaxes sideways, in mJ/m²", "methods_and_checks": ["r²SCAN relaxed a member in the DFT code, with plane waves and PAW, and any other functional is a single point on that structure, scaled to its own volume but for HSE06 and TASK. The energy of slip hasn't been checked against measurements."], "members": [{"member": "slip by 1/3[1 1 -2 0] on (0 0 0 1)", "note": "r²SCAN gave atoms moments of up to 0.25 μB, though the host isn't a magnet. It tends to overstate metals' magnetism.", "r2SCAN": 1079.0, "PBEsol": 1011.0, "RPBE": 927.0, "LDA": 1050.0}, {"member": "slip by 1/3[2 -1 -1 0] on (0 1 -1 0)", "r2SCAN": 2906.0, "PBEsol": 2845.0, "RPBE": 2630.0, "LDA": 2902.0}], "agreement": {"margin": 5.0, "all methods": {"on_each_member's_sign": {"agree": 2, "disagree": 0}, "on_each_pair's_order": {"agree": 1, "disagree": 0}}, "PBEsol against r2SCAN": {"on_each_member's_sign": {"agree": 2, "disagree": 0}, "on_each_pair's_order": {"agree": 1, "disagree": 0}, "mean_difference": -64.5, "mean_absolute_difference_as_percent_of_the_mean_size": 3.2, "mean_absolute_difference_in_changes_between_members_as_percent_of_their_mean_size": 0.4}, "RPBE against r2SCAN": {"on_each_member's_sign": {"agree": 2, "disagree": 0}, "on_each_pair's_order": {"agree": 1, "disagree": 0}, "mean_difference": -214.0, "mean_absolute_difference_as_percent_of_the_mean_size": 10.7, "mean_absolute_difference_in_changes_between_members_as_percent_of_their_mean_size": 6.8}, "LDA against r2SCAN": {"on_each_member's_sign": {"agree": 2, "disagree": 0}, "on_each_pair's_order": {"agree": 1, "disagree": 0}, "mean_difference": -16.5, "mean_absolute_difference_as_percent_of_the_mean_size": 0.8, "mean_absolute_difference_in_changes_between_members_as_percent_of_their_mean_size": 1.4}}}]}